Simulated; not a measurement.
{"material": "Fm-3m Co₂FeSi(100) on Pa-3 FeS₂(100)", "family": "metals on semiconductors and insulators", "design": {"substrate": "FeS2", "film": "Co2FeSi", "fit": 1}, "method": "One abrupt interface between two stoichiometric slabs in vacuum, at 0 K, with the film strained to the substrate. Indices are on the axes of each space group's standard setting. Each crystal was relaxed beforehand in r²SCAN+rVV10 in VASP. The learned potential PET-MAD ranked its faces and endings, and with D3 chose the arrangement, and but for magnetic metals and some other magnets set the film's thinning and inner displacements and each slab's far face, which DFT holds as they are. r²SCAN+rVV10 in our DFT code (PAW, 480 eV, dipole correction) relaxed up to 6 Å on each side of the interface, and the same atoms of each slab alone, for up to three pairs of endings. The values are those of the pair with the highest work of separation less the cost of its two cuts, which is the potential's less what the bare slabs gain in DFT. Band edges are those of the unstrained bulk crystals in HSE06, plus any spin–orbit shift from r²SCAN in VASP, lined up by the atoms' potentials in each slab's middle, and followed to the interface along any field there.", "check_against_measurements": {"summary": "The barriers were compared with published measurements on 249 pairs, whatever face was measured and with a pair's two barriers related by its measured gap, and were 0.45 eV off for electrons and 0.53 for holes (root mean square), with the largest misses on wide gaps. Their differences between two substrates under one metal beat predicting none, though for electrons only narrowly without the gaps of over 5 eV, but those between two metals on one substrate didn't: they were 0.44 eV off against 0.38, though 70% of those measured at 0.2 eV or more had the right sign. The works were compared with those of 62 pairs, mostly from liquid drops on ceramics or glass and then raised by 28% (the median by which the solid metals' calculated surface energies exceed their liquids' measured surface tensions), and were 0.76 J/m² too high on average, most of all on nitrides, SiC and diamond, and their differences were worse than predicting none (1.04 against 0.54 J/m²). The dipole is unchecked. Where two metals' barriers were calculated to differ by 0.65 eV or more, the measured difference was typically a third of that, so a ranking of metals is the calculation's, and may not hold in real contacts. The 25 electron barriers that were calculated at 0.6 eV or less, with 1.5 eV or more for holes, were 0.5 eV too low on average. About a fifth of the library was added after this comparison: most of its magnets, ordered alloys and semimetals, every crystal of over 24 atoms, and those with Pr, Nd or a noble gas. Eleven electron barriers with those metals, seven of them Cr's, were then 0.77 eV off, or 0.43 without Cr on BN, which was 2.2 eV too low. Three more were stopped unfinished.", "properties": {"electron barrier": {"bar": "missed, with an error in a change of substrate of 0.63 eV, against a bar of 0.40 and 1.31 for predicting no change", "least_change_taken_as_resolved": "0.65 eV"}, "hole barrier": {"bar": "missed, with an error in a change of substrate of 0.80 eV, against a bar of 0.40 and 1.71 for predicting no change", "least_change_taken_as_resolved": "0.8 eV"}}, "failed": {"a barrier's change between two metals on one substrate": "an error of 0.44 eV, against a bar of 0.40 and 0.38 for predicting no change", "work of separation": "an error in a change of 1.04 J/m², against a bar of 0.45 and 0.54 for predicting no change"}}, "known_limit": "Against measurements of liquid metals on crystals with a gap, this method's works of separation did worse than predicting no change. They are those of ideal, clean faces, and can be many times the measured ones, above all on diamond, SiC and nitrides.", "warnings": ["r²SCAN often makes a magnetic metal's moments too large, as it may Co₂FeSi's.", "Nothing tests how far the two crystals would react in time, or whether this interface could be grown. Other faces, endings or oxygen contents can give very different values."], "substrate": {"formula": "FeS2", "space_group": "Pa-3", "lattice_lengths_A": [5.389, 5.389, 5.389], "face": "(100)", "cells_in_the_ending": 1, "outer_planes_before_relaxing": "S₂, Fe₂ at 0.6 Å, S₂ at 1.2 Å, S₂ at 2.7 Å", "on_the_relaxed_bare_face": "each element's outermost atom lies at a depth of 0.0 Å for S and 0.7 Å for Fe", "hse06_gap_eV": 2.24, "r2scan_rvv10_gap_without_spin_orbit_coupling_eV": 0.92, "spin_orbit_coupling_included": false, "bare_ionisation_energy_eV": 6.45, "bare_electron_affinity_eV": 4.21}, "film": {"formula": "Co2FeSi", "space_group": "Fm-3m", "lattice_lengths_A": [5.587, 5.587, 5.587], "face": "(100)", "cells_in_the_ending": 1, "outer_planes_before_relaxing": "Co₂, FeSi at 1.4 Å, Co₂ at 2.8 Å", "on_the_relaxed_bare_face": "each element's outermost atom lies at a depth of 0.0 Å for Co, 1.3 Å for Fe and 1.3 Å for Si", "note": "The lattice lengths are the unstrained crystal's, and the bare levels the strained film's.", "bare_work_function_eV": 4.22}, "fit": "2 cells of Co₂FeSi(100) on 1 of FeS₂(100), with [010] along [010], in 29.0 Å² and 94 atoms; the film is strained by −3.5% and −3.5% in the plane and +3.9% along its normal", "values": {"electron_barrier_eV": 0.39, "hole_barrier_eV": 1.85, "work_of_separation_J_per_m2": 2.79, "shortest_distance_across_A": 2.2, "interface_dipole_eV": -0.37}, "standard_errors": {}, "definitions": {"electron_barrier_eV": "The substrate's conduction edge less the Fermi level.", "hole_barrier_eV": "The Fermi level less the substrate's valence edge.", "work_of_separation_J_per_m2": "The energy to part the interface into two relaxed slabs, with the film still strained.", "shortest_distance_across_A": "The shortest distance between an atom of the substrate and one of the film.", "interface_dipole_eV": "How far joining raises the film's levels against the substrate's, from where a common vacuum level puts them."}, "search": ["the learned potential PET-MAD, with D3's dispersion, relaxed 32 placings of 2 pairs of endings, and has a work of separation of 2.26 J/m² for this one", "FeS₂ ends, before relaxing and in one cell of its face, in S₂, Fe₂ at 0.6 Å, S₂ at 1.2 Å, S₂ at 2.7 Å", "Co₂FeSi ends, before relaxing and in one cell of its face, in Co₂, FeSi at 1.4 Å, Co₂ at 2.8 Å", "the potential has no spin, and was given Ni in place of Co and Cr in place of Fe", "in the search, magnetic Co₂FeSi kept its bulk's structure throughout"], "other_endings": ["in the same DFT with Co₂FeSi ending in FeSi, Co₂ at 1.4 Å, FeSi at 2.8 Å, which ranks 0.64 J/m² behind: electron barrier 0.37 eV, hole barrier 1.87 eV, dipole −0.37 eV and work of separation 2.19 J/m², with a bare work function of 4.21 eV for Co₂FeSi and Fe–S nearest across (its joined cell's furthest atom, of S, moved 0.12 Å)"], "bonding": "shortest distance across 2.20 Å (Co–S, the film's atom first); contacts within 1.17 times their covalent radii and 0.7 Å of both atoms' shortest: Co–S 24.1 per nm² at 2.20–2.59 Å, Co–Fe 13.8 per nm² at 2.43–2.94 Å, Fe–S 3.4 per nm² at 2.74 Å", "magnetism": ["bulk Co₂FeSi is ferromagnetic, with 1.5 µB on Co and 3.1 µB on Fe and 6.0 µB for each formula unit, which came lowest from 10 collinear starts in VASP's r²SCAN before it was relaxed, by 186 meV for each magnetic atom; longer and non-collinear orders weren't tried, and the real crystal's may differ", "in our DFT code's spheres, which differ from VASP's, its magnetic atoms nearest the interface have 0.9 to 1.6 µB on Co, against 1.6 µB on Co at the bare face; inside the slab they have 3.0 µB on Fe and 1.5 µB on Co", "with spins started as in the bulk, the joined cell has 59.1 µB, and its parts 58.3"], "moments_of_the_structures_atoms_bohr_magnetons": [-0.0, -0.0, -0.01, -0.01, 0.0, 0.01, 0.0, 0.0, -0.01, -0.01, 0.0, 0.0, 0.0, 0.0, 0.01, 0.01, -0.0, -0.0, 0.0, 0.0, -0.0, -0.0, 0.0, 0.0, 0.0, -0.0, 0.0, -0.0, -0.0, -0.0, 0.0, 0.0, 0.0, -0.01, 0.0, 0.0, -0.0, 0.0, 0.01, 0.01, 0.0, -0.0, 0.0, -0.0, -0.07, -0.06, -0.0, 0.01, 0.0, -0.05, 1.72, -0.1, 0.01, -0.02, 3.17, 0.01, 1.5, 1.5, 3.0, -0.01, 1.5, 1.5, 3.05, -0.0, 1.5, 1.5, 3.02, -0.0, 1.44, 1.43, 2.94, -0.03, 1.27, 0.87, 3.17, 0.01, 1.5, 1.5, 3.0, -0.01, 1.5, 1.5, 3.05, -0.0, 1.5, 1.5, 3.03, -0.01, 1.44, 1.43, 2.89, -0.02, 1.31, 1.63], "structure": {"cell_A": [[5.389, 0.0, 0.0], [0.0, 5.389, 0.0], [0.0, 0.0, 51.2]], "symbols": "S S Fe Fe S S S S Fe Fe S S S S Fe Fe S S S S Fe Fe S S S S Fe Fe S S S S Fe Fe S S S S Fe Fe S S S S Fe Fe S S S S Fe Fe S S Fe Si Co Co Fe Si Co Co Fe Si Co Co Fe Si Co Co Fe Si Co Co Fe Si Co Co Fe Si Co Co Fe Si Co Co Fe Si Co Co Fe Si Co Co", "substrate_atoms": 54, "positions_from_the_learned_potential_A": [[3.34, 4.75, 6.87], [4.74, 2.06, 6.87], [5.34, 0.07, 7.59], [2.74, 2.76, 7.59], [2.06, 0.66, 8.01], [0.63, 3.36, 8.0], [3.32, 3.32, 9.54], [4.77, 0.63, 9.54], [5.38, 2.69, 10.15], [2.7, 5.38, 10.15], [2.07, 2.06, 10.77], [0.63, 4.76, 10.77], [3.31, 4.77, 12.21], [4.77, 2.08, 12.21], [0.0, 0.0, 12.83], [2.69, 2.69, 12.83], [2.08, 0.62, 13.45], [0.62, 3.31, 13.45], [3.31, 3.31, 14.9], [4.77, 0.62, 14.9], [0.0, 2.69, 15.52], [2.69, 0.0, 15.52], [2.08, 2.08, 16.14], [0.62, 4.77, 16.14], [3.31, 4.77, 17.6], [4.77, 2.08, 17.6], [0.0, 0.0, 18.22], [2.69, 2.69, 18.22], [2.08, 0.62, 18.84], [0.62, 3.31, 18.84], [3.31, 3.31, 20.29], [4.77, 0.62, 20.29], [0.0, 2.69, 20.91], [2.69, 0.0, 20.91], [2.08, 2.08, 21.53], [0.62, 4.77, 21.53], [3.31, 4.77, 22.99], [4.77, 2.08, 22.99], [0.0, 0.0, 23.61], [2.69, 2.69, 23.61], [2.08, 0.62, 24.23], [0.62, 3.31, 24.23], [3.31, 3.31, 25.67], [4.77, 0.62, 25.67], [5.38, 2.69, 26.28], [2.69, 5.39, 26.32], [2.06, 2.06, 26.93], [0.63, 4.77, 26.9], [3.39, 4.69, 28.35], [4.71, 2.03, 28.36], [5.37, 5.36, 28.88], [2.68, 2.72, 28.9], [1.95, 0.77, 29.89], [0.67, 3.41, 29.47], [1.89, 0.76, 44.33], [1.89, 3.45, 44.33], [0.55, 4.8, 42.88], [0.55, 2.11, 42.88], [1.89, 3.45, 41.43], [1.89, 0.76, 41.43], [0.55, 2.11, 39.98], [3.24, 2.11, 39.98], [1.89, 0.76, 38.53], [1.89, 3.45, 38.53], [3.24, 2.11, 37.08], [0.55, 2.11, 37.08], [1.89, 3.45, 35.63], [1.89, 0.76, 35.63], [0.55, 2.11, 34.17], [3.24, 2.11, 34.17], [1.89, 0.76, 32.72], [1.89, 3.45, 32.72], [3.24, 2.11, 31.27], [0.55, 2.11, 31.27], [4.59, 3.45, 44.33], [4.59, 0.76, 44.33], [3.24, 2.11, 42.88], [3.24, 4.8, 42.88], [4.59, 0.76, 41.43], [4.59, 3.45, 41.43], [3.24, 4.8, 39.98], [0.55, 4.8, 39.98], [4.59, 3.45, 38.53], [4.59, 0.76, 38.53], [0.55, 4.8, 37.08], [3.24, 4.8, 37.08], [4.59, 0.76, 35.63], [4.59, 3.45, 35.63], [3.24, 4.8, 34.17], [0.55, 4.8, 34.17], [4.59, 3.45, 32.72], [4.59, 0.76, 32.72], [0.55, 4.8, 31.27], [3.24, 4.8, 31.27]], "relaxed_positions_A": [[3.34, 4.75, 6.87], [4.74, 2.06, 6.87], [5.34, 0.07, 7.59], [2.74, 2.76, 7.59], [2.06, 0.66, 8.01], [0.63, 3.36, 8.0], [3.32, 3.32, 9.54], [4.77, 0.63, 9.54], [5.38, 2.69, 10.15], [2.7, 5.38, 10.15], [2.07, 2.06, 10.77], [0.63, 4.76, 10.77], [3.31, 4.77, 12.21], [4.77, 2.08, 12.21], [0.0, 0.0, 12.83], [2.69, 2.69, 12.83], [2.08, 0.62, 13.45], [0.62, 3.31, 13.45], [3.31, 3.31, 14.9], [4.77, 0.62, 14.9], [0.0, 2.69, 15.52], [2.69, 0.0, 15.52], [2.08, 2.08, 16.14], [0.62, 4.77, 16.14], [3.31, 4.77, 17.6], [4.77, 2.08, 17.6], [0.0, 0.0, 18.22], [2.69, 2.69, 18.22], [2.08, 0.62, 18.84], [0.62, 3.31, 18.84], [3.31, 3.31, 20.29], [4.77, 0.62, 20.29], [0.0, 2.69, 20.91], [2.69, 0.0, 20.91], [2.08, 2.08, 21.53], [0.62, 4.77, 21.53], [3.31, 4.77, 22.99], [4.77, 2.08, 22.99], [0.0, 0.0, 23.61], [2.69, 2.69, 23.61], [2.08, 0.62, 24.23], [0.62, 3.31, 24.23], [3.31, 3.32, 25.67], [4.77, 0.62, 25.69], [5.38, 2.69, 26.29], [2.69, 5.41, 26.32], [2.06, 2.07, 26.93], [0.64, 4.76, 26.9], [3.35, 4.73, 28.41], [4.7, 2.11, 28.36], [5.33, 5.44, 29.05], [2.7, 2.76, 28.93], [1.87, 0.89, 29.94], [0.68, 3.39, 29.54], [1.89, 0.7, 44.27], [1.89, 3.39, 44.27], [0.55, 4.74, 42.82], [0.55, 2.05, 42.82], [1.89, 3.39, 41.37], [1.89, 0.7, 41.37], [0.55, 2.05, 39.92], [3.24, 2.05, 39.92], [1.89, 0.7, 38.47], [1.89, 3.39, 38.47], [3.24, 2.05, 37.02], [0.55, 2.05, 37.02], [1.89, 3.39, 35.55], [1.89, 0.7, 35.55], [0.55, 2.05, 34.1], [3.24, 2.05, 34.13], [1.92, 0.66, 32.67], [1.92, 3.4, 32.65], [3.22, 2.04, 31.31], [0.56, 2.06, 31.32], [4.59, 3.39, 44.27], [4.59, 0.7, 44.27], [3.24, 2.05, 42.82], [3.24, 4.74, 42.82], [4.59, 0.7, 41.37], [4.59, 3.39, 41.37], [3.24, 4.74, 39.92], [0.55, 4.74, 39.92], [4.59, 3.39, 38.47], [4.59, 0.7, 38.47], [0.55, 4.74, 37.02], [3.24, 4.74, 37.02], [4.6, 0.7, 35.55], [4.59, 3.39, 35.55], [3.24, 4.74, 34.14], [0.54, 4.74, 34.11], [4.54, 3.42, 32.61], [4.57, 0.7, 32.62], [0.55, 4.72, 31.29], [3.24, 4.75, 30.99]], "largest_force_eV_per_A": 0.041}, "run_times": ["structure search with the learned potential PET-MAD and D3 (94 atoms): 134 s on 16 vCPUs (AMD EPYC).", "r²SCAN+rVV10 potentials and edges of a bulk crystal in our DFT code (12 atoms): 13 s on 16 vCPUs (AMD EPYC).", "HSE06 band edges of a bulk crystal in our DFT code (12 atoms): 9 s on 16 vCPUs (AMD EPYC).", "r²SCAN+rVV10 relaxation of a slab in our DFT code, 8 runs (40 to 94 atoms): 71 to 3,740 s each on 16 vCPUs (AMD EPYC, Intel Xeon).", "r²SCAN+rVV10 single point of a slab in our DFT code, 2 runs (94 atoms): 852 to 1,610 s each on 60 vCPUs (Intel Xeon).", "r²SCAN+rVV10 single point of a slab in our DFT code, 3 runs (40 to 54 atoms): 56 to 133 s each on 16 vCPUs (AMD EPYC, Intel Xeon)."]}